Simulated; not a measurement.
{"material": "Fm-3m ZrB₁₂(100) on P4/nmm SnO(001)", "family": "metals on semiconductors and insulators", "design": {"substrate": "SnO", "film": "ZrB12", "fit": 1}, "method": "One abrupt interface between two stoichiometric slabs in vacuum, at 0 K, with the film strained to the substrate. Indices are on the axes of each space group's standard setting. Each crystal was relaxed beforehand in r²SCAN+rVV10 in VASP. The learned potential PET-MAD ranked its faces and endings, and with D3 chose the arrangement, and but for magnetic metals and some other magnets set the film's thinning and inner displacements and each slab's far face, which DFT holds as they are. r²SCAN+rVV10 in our DFT code (PAW, 480 eV, dipole correction) relaxed up to 6 Å on each side of the interface, and the same atoms of each slab alone, for up to three pairs of endings. The values are those of the pair with the highest work of separation less the cost of its two cuts, which is the potential's less what the bare slabs gain in DFT. Band edges are those of the unstrained bulk crystals in HSE06, plus any spin–orbit shift from r²SCAN in VASP, lined up by the atoms' potentials in each slab's middle, and followed to the interface along any field there.", "check_against_measurements": {"summary": "The barriers were compared with published measurements on 249 pairs, whatever face was measured and with a pair's two barriers related by its measured gap, and were 0.45 eV off for electrons and 0.53 for holes (root mean square), with the largest misses on wide gaps. Their differences between two substrates under one metal beat predicting none, though for electrons only narrowly without the gaps of over 5 eV, but those between two metals on one substrate didn't: they were 0.44 eV off against 0.38, though 70% of those measured at 0.2 eV or more had the right sign. The works were compared with those of 62 pairs, mostly from liquid drops on ceramics or glass and then raised by 28% (the median by which the solid metals' calculated surface energies exceed their liquids' measured surface tensions), and were 0.76 J/m² too high on average, most of all on nitrides, SiC and diamond, and their differences were worse than predicting none (1.04 against 0.54 J/m²). The dipole is unchecked. Where two metals' barriers were calculated to differ by 0.65 eV or more, the measured difference was typically a third of that, so a ranking of metals is the calculation's, and may not hold in real contacts. The 25 electron barriers that were calculated at 0.6 eV or less, with 1.5 eV or more for holes, were 0.5 eV too low on average. About a fifth of the library was added after this comparison: most of its magnets, ordered alloys and semimetals, every crystal of over 24 atoms, and those with Pr, Nd or a noble gas. Eleven electron barriers with those metals, seven of them Cr's, were then 0.77 eV off, or 0.43 without Cr on BN, which was 2.2 eV too low. Three more were stopped unfinished.", "properties": {"electron barrier": {"bar": "missed, with an error in a change of substrate of 0.63 eV, against a bar of 0.40 and 1.31 for predicting no change", "least_change_taken_as_resolved": "0.65 eV"}, "hole barrier": {"bar": "missed, with an error in a change of substrate of 0.80 eV, against a bar of 0.40 and 1.71 for predicting no change", "least_change_taken_as_resolved": "0.8 eV"}}, "failed": {"a barrier's change between two metals on one substrate": "an error of 0.44 eV, against a bar of 0.40 and 0.38 for predicting no change", "work of separation": "an error in a change of 1.04 J/m², against a bar of 0.45 and 0.54 for predicting no change"}}, "known_limit": "Against measurements of liquid metals on crystals with a gap, this method's works of separation did worse than predicting no change. They are those of ideal, clean faces, and can be many times the measured ones, above all on diamond, SiC and nitrides.", "warnings": ["Nothing tests how far the two crystals would react in time, or whether this interface could be grown. Other faces, endings or oxygen contents can give very different values."], "caution": "Some of these results are doubtful; see the notes after them.", "substrate": {"formula": "SnO", "space_group": "P4/nmm", "lattice_lengths_A": [3.797, 3.797, 4.771], "face": "(001)", "cells_in_the_ending": 1, "outer_planes_before_relaxing": "Sn, O₂ at 1.2 Å, Sn at 2.3 Å", "on_the_relaxed_bare_face": "each element's outermost atom lies at a depth of 0.0 Å for Sn and 1.2 Å for O", "hse06_gap_eV": 0.24, "r2scan_rvv10_gap_without_spin_orbit_coupling_eV": -0.01, "spin_orbit_coupling_included": true, "bare_ionisation_energy_eV": 4.38, "bare_electron_affinity_eV": 4.14}, "film": {"formula": "ZrB12", "space_group": "Fm-3m", "lattice_lengths_A": [7.388, 7.388, 7.388], "face": "(100)", "cells_in_the_ending": 1, "outer_planes_before_relaxing": "B₄, B₄ at 1.2 Å, ZrB₄ at 2.4 Å", "on_the_relaxed_bare_face": "each element's outermost atom lies at a depth of 0.0 Å for B and 2.5 Å for Zr", "note": "The lattice lengths are the unstrained crystal's, and the bare levels the strained film's.", "bare_work_function_eV": 5.03}, "fit": "1 cell of ZrB₁₂(100) on 2 of SnO(001), with [01-1] along [110], in 28.8 Å² and 79 atoms; the film is strained by +2.8% and +2.8% in the plane and −1.1% along its normal", "values": {"electron_barrier_eV": -0.11, "hole_barrier_eV": 0.35, "work_of_separation_J_per_m2": 1.24, "shortest_distance_across_A": 2.41, "interface_dipole_eV": 1.01}, "standard_errors": {"electron_barrier_eV": 0.2, "hole_barrier_eV": 0.2, "interface_dipole_eV": 0.2}, "definitions": {"electron_barrier_eV": "The substrate's conduction edge less the Fermi level.", "hole_barrier_eV": "The Fermi level less the substrate's valence edge.", "work_of_separation_J_per_m2": "The energy to part the interface into two relaxed slabs, with the film still strained.", "shortest_distance_across_A": "The shortest distance between an atom of the substrate and one of the film.", "interface_dipole_eV": "How far joining raises the film's levels against the substrate's, from where a common vacuum level puts them.", "standard_errors": "Rough allowances for tied endings, a field in a slab, charge in r²SCAN's bands or a semimetal's gap on the k-mesh. They aren't statistical, and leave out the method's own error."}, "search": ["the learned potential PET-MAD, with D3's dispersion, relaxed 32 placings of 2 pairs of endings, and has a work of separation of 1.27 J/m² for this one", "SnO ends, before relaxing and in one cell of its face, in Sn, O₂ at 1.2 Å, Sn at 2.3 Å", "ZrB₁₂ ends, before relaxing and in one cell of its face, in B₄, B₄ at 1.2 Å, ZrB₄ at 2.4 Å"], "other_endings": ["in the same DFT with ZrB₁₂ ending in ZrB₄, B₄ at 1.3 Å, B₄ at 2.4 Å, which ranks 0.48 J/m² behind: electron barrier −0.28 eV, hole barrier 0.52 eV, dipole +0.31 eV and work of separation 0.69 J/m², with a bare work function of 4.17 eV for ZrB₁₂ and B–Sn nearest across (its joined cell's furthest atom, of Sn, moved 0.45 Å; less sure, for charge in r²SCAN's own bands and a negative barrier)"], "bonding": "shortest distance across 2.41 Å (B–Sn, the film's atom first); contacts within 1.17 times their covalent radii and 0.7 Å of both atoms' shortest: B–Sn 13.9 per nm² at 2.41–2.51 Å", "structure": {"cell_A": [[3.797, 3.797, 0.0], [-3.797, 3.797, 0.0], [0.0, 0.0, 46.08]], "symbols": "Sn O O Sn Sn O O Sn Sn O O Sn Sn O O Sn Sn O O Sn Sn O O Sn Sn O O Sn Sn O O Sn Sn O O Sn Sn O O Sn Zr B B B B B B B B B B B B Zr B B B B B B B B B B B B Zr B B B B B B B B B B B B", "substrate_atoms": 40, "positions_from_the_learned_potential_A": [[-0.0, 1.9, 6.63], [3.79, 3.8, 7.79], [1.89, 1.9, 7.79], [-1.9, 3.8, 8.94], [0.0, 1.9, 11.53], [0.0, 0.0, 12.68], [1.9, 1.9, 12.68], [-1.9, 3.8, 13.84], [0.0, 1.9, 16.3], [0.0, 0.0, 17.45], [1.9, 1.9, 17.45], [-1.9, 3.8, 18.61], [0.0, 1.9, 21.07], [0.0, 0.0, 22.23], [1.9, 1.9, 22.23], [-1.9, 3.8, 23.38], [0.01, 1.9, 25.98], [3.69, 3.85, 27.2], [-1.88, 5.54, 27.04], [-1.9, 3.8, 28.28], [-0.0, 5.7, 6.63], [-0.01, 3.8, 7.79], [1.89, 5.7, 7.79], [1.89, 3.8, 8.94], [-0.0, 5.7, 11.53], [0.0, 3.8, 12.68], [-1.9, 1.9, 12.68], [1.9, 3.8, 13.84], [-0.0, 5.7, 16.3], [0.0, 3.8, 17.45], [-1.9, 1.9, 17.45], [1.9, 3.8, 18.61], [-0.0, 5.7, 21.07], [0.0, 3.8, 22.23], [-1.9, 1.9, 22.23], [1.9, 3.8, 23.38], [0.01, 5.7, 25.99], [0.12, 3.73, 27.21], [-1.91, 2.03, 27.06], [1.9, 3.82, 28.35], [0.0, 5.72, 39.21], [-1.33, 3.26, 39.45], [-2.46, 4.39, 39.45], [2.47, 4.38, 39.45], [1.34, 3.25, 39.45], [1.31, 1.92, 38.37], [-1.31, 1.92, 38.37], [0.0, 0.61, 38.37], [0.0, 3.23, 38.37], [-1.29, 5.72, 37.1], [1.29, 5.72, 37.11], [0.0, 7.01, 37.11], [0.0, 4.43, 37.11], [0.01, 1.93, 35.96], [2.51, 3.22, 35.87], [1.3, 4.42, 35.87], [-1.29, 4.42, 35.87], [-2.5, 3.21, 35.87], [1.28, 5.72, 34.63], [-1.28, 5.71, 34.63], [0.0, 4.43, 34.63], [0.0, 7.0, 34.63], [-1.29, 1.92, 33.45], [1.3, 1.92, 33.44], [0.0, 3.19, 33.44], [0.0, 0.65, 33.44], [0.01, 5.72, 32.43], [-1.31, 3.18, 32.19], [-2.48, 4.45, 32.19], [2.48, 4.46, 32.19], [1.32, 3.19, 32.19], [0.95, 1.92, 30.78], [-0.95, 1.92, 30.78], [0.0, 0.45, 31.05], [0.0, 3.39, 31.04], [-1.45, 5.72, 29.78], [1.45, 5.71, 29.79], [0.01, 6.59, 30.05], [-0.01, 4.84, 30.03]], "relaxed_positions_A": [[-0.0, 1.9, 6.63], [3.79, 3.8, 7.79], [1.89, 1.9, 7.79], [-1.9, 3.8, 8.94], [0.0, 1.9, 11.53], [0.0, 0.0, 12.68], [1.9, 1.9, 12.68], [-1.9, 3.8, 13.84], [0.0, 1.9, 16.3], [0.0, 0.0, 17.45], [1.9, 1.9, 17.45], [-1.9, 3.8, 18.61], [0.0, 1.9, 21.07], [0.0, 0.0, 22.23], [1.9, 1.9, 22.23], [-1.9, 3.8, 23.38], [0.0, 1.89, 25.89], [3.64, 3.88, 27.15], [-1.85, 5.47, 26.89], [-1.89, 3.8, 28.19], [-0.0, 5.7, 6.63], [-0.01, 3.8, 7.79], [1.89, 5.7, 7.79], [1.89, 3.8, 8.94], [0.0, 5.7, 11.53], [0.0, 3.8, 12.68], [-1.9, 1.9, 12.68], [1.9, 3.8, 13.84], [0.0, 5.7, 16.3], [0.0, 3.8, 17.45], [-1.9, 1.9, 17.45], [1.9, 3.8, 18.61], [0.0, 5.7, 21.07], [0.0, 3.8, 22.23], [-1.9, 1.9, 22.23], [1.9, 3.8, 23.38], [-0.0, 5.71, 25.88], [0.15, 3.69, 27.17], [-1.94, 2.09, 26.91], [1.9, 3.83, 28.33], [0.0, 5.72, 39.25], [-1.33, 3.26, 39.49], [-2.46, 4.39, 39.49], [2.47, 4.39, 39.49], [1.34, 3.25, 39.49], [1.32, 1.92, 38.41], [-1.3, 1.92, 38.41], [0.01, 0.61, 38.41], [0.01, 3.24, 38.41], [-1.29, 5.72, 37.14], [1.3, 5.72, 37.15], [0.0, 7.01, 37.15], [0.01, 4.43, 37.15], [0.01, 1.93, 36.0], [2.51, 3.22, 35.91], [1.3, 4.43, 35.91], [-1.29, 4.42, 35.91], [-2.5, 3.22, 35.91], [1.28, 5.72, 34.67], [-1.27, 5.72, 34.67], [0.01, 4.44, 34.67], [0.0, 7.0, 34.67], [-1.31, 1.92, 33.47], [1.32, 1.92, 33.47], [0.01, 3.18, 33.51], [0.0, 0.67, 33.51], [0.01, 5.72, 32.5], [-1.29, 3.21, 32.25], [-2.49, 4.44, 32.25], [2.5, 4.44, 32.24], [1.31, 3.2, 32.24], [0.96, 1.92, 30.81], [-0.96, 1.93, 30.81], [0.01, 0.44, 31.06], [0.0, 3.41, 31.06], [-1.48, 5.72, 29.75], [1.49, 5.72, 29.76], [0.02, 6.58, 30.07], [-0.02, 4.86, 30.06]], "largest_force_eV_per_A": 0.055}, "notes_on_the_results": {"warnings": ["r²SCAN all but closes SnO's gap, so its edges are less sure.", "The Fermi level has reached r²SCAN's own conduction band, whose carriers hold it back, so the barriers are less sure. The edges are read just behind the relaxed atoms.", "A negative barrier's size isn't reliable, since the edges were corrected after the charge had settled, and the k-mesh misses the band's extremum. It means that there is little or no barrier, and that the other is about the gap."]}, "run_times": ["structure search with the learned potential PET-MAD and D3 (79 atoms): 225 s on 16 vCPUs (AMD EPYC).", "r²SCAN+rVV10 potentials and edges of a bulk crystal in our DFT code (4 atoms): 7 s on 16 vCPUs (Intel Xeon).", "HSE06 band edges of a bulk crystal in our DFT code (4 atoms): 8 s on 16 vCPUs (AMD EPYC).", "r²SCAN+rVV10 relaxation of a slab in our DFT code, 5 runs (39 to 79 atoms): 45 to 251 s each on 16 vCPUs (AMD EPYC, Intel Xeon).", "r²SCAN+rVV10 single point of a slab in our DFT code, 5 runs (39 to 79 atoms): 30 to 267 s each on 16 vCPUs (Intel Xeon)."]}